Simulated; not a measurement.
{"formula": "Ir3Zn22", "space_group": "C2/m", "property": "Bader charges", "method": {"name": "r²SCAN, with Bader's analysis of the density", "program": "our DFT code", "known_error": "In our tests on over 100 crystals, our DFT code's and VASP's mean charges of an element differed by 0.01 e in the median, and by about 0.3 e at most, in perchlorates, where our DFT code's match a calculation with all the electrons."}, "notes": ["Sites are numbered by element in the order of the structure's list, and are given only where an element's atoms differ by 0.05 e or more.", "A Bader charge is not an oxidation state: in a salt it's usually smaller, and in an alloy it also counts how the atoms share the space.", "Our own script averages the atoms' charges, and gives any maximum of the density on a bond between two like atoms of a non-metal or metalloid to those atoms.", "Electrons between the atoms, as in an electride, count as an atom's unless the density has a maximum there.", "The values leave out spin–orbit coupling."], "values": {"mean_charges_e": {"Ir": -1.27, "Zn": 0.17}, "charges_of_unlike_sites_e": {"Zn1": 0.15, "Zn2": 0.07, "Zn3": 0.26, "Zn4": 0.0, "Zn5": 0.15, "Zn6": 0.27, "Zn7": 0.08, "Zn8": 0.29}, "mean_basin_volumes_Å3": {"Ir": 19.9, "Zn": 13.7}}, "structure": {"cell": {"a": 13.331, "b": 7.55, "c": 7.655, "beta": 110.07}, "sites": [["Ir", "2a", 0, 0, 0], ["Ir", "4i", 0.3422, 0, 0.5556], ["Zn", "4h", 0, 0.3202, 0.5], ["Zn", "4i", 0.0282, 0, 0.673], ["Zn", "4i", 0.1699, 0, 0.2832], ["Zn", "4i", 0.3127, 0, 0.8796], ["Zn", "4i", 0.3566, 0, 0.2246], ["Zn", "8j", 0.043, 0.2988, 0.1868], ["Zn", "8j", 0.1576, 0.1847, 0.9534], ["Zn", "8j", 0.1918, 0.1915, 0.6053]], "relaxed_in": "r²SCAN", "starting_structure": "a guess, made by putting other elements into another crystal's structure, and relaxing or resizing it with learned potentials"}, "ground_state": {"method": "r²SCAN", "program": "our DFT code", "energy_above_hull_meV_per_atom": 0, "magnetic_order": "none"}, "run_times": {"this_property": ["Our DFT code, r²SCAN single point with Bader charges (25 atoms, 245 k-points): 2.0 min on 16 vCPUs (Intel Xeon)."]}}